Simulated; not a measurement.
{"property": "wetting of a surface by a metal: the energies of its first pseudomorphic layers", "metal": "W", "substrate": "Re(0001)", "series": ["Whole layers on Re(0001), by the metal", "Whole layers of W, by the substrate"], "slab": "The slab was cut from the bulk crystal, and its lowest 2 atoms are held. Its cell has 8 atoms.", "method": "Plane-wave PAW DFT, with a dipole correction, a 17×17 k-mesh and 0.15 eV of Gaussian smearing, from which the energies are extrapolated to none. r²SCAN+rVV10 (cutoff 450 eV) chose the structures. PBEsol (420 eV), rev-vdW-DF2 (420 eV) and RPBE (420 eV) relaxed those again wherever they give a value, with no wider search. Each of these has its own lattice constant, with r²SCAN+rVV10's c/a. In the DFT code each final energy had a search for lower electronic states with collinear spins, which doesn't try every magnetic order. There is no spin–orbit, zero-point or thermal term, and no vibrations were calculated. The free atom is in each method's lowest state, which needn't be the real atom's.", "search": "Each layer has one atom in the face's smallest cell. It was relaxed from each deep hollow of the best stack so far. Each method then relaxed the best again from a shifted start with no symmetry, while the other places may be saddles. The buried layer began as the first, with its atom and the substrate's top one swapped. The face's smallest cell allows nothing with a longer period, such as a slightly denser or looser layer, a dislocation, a ripple, or an alloy or antiferromagnetic order within a layer, any of which could lie lower. The clean face is unreconstructed too, which favours wetting where the real one reconstructs.", "definitions": "A layer's energy is the best stack's with it less the best without it, for each atom, over the unstrained bulk metal. If the first is negative, a whole layer is lower than large islands on this bare surface, so the metal wets it in equilibrium. If it's positive, this pseudomorphic layer alone doesn't wet.", "known_errors": "This method missed our own mark against measurements. In r²SCAN+rVV10 the first layer's sign gave the observed growth in 29 of 35 pairs, and wrongly said 'wets' in 1 and 'does not wet' in 5, while guessing that metals alone are wetted gets 29. Most of the latter misses are cobalt's. Real growth needn't be in equilibrium, and no nitride or carbide was among those pairs. On twelve of their own faces, metals' layers, which should be zero, were within 0.04 eV of it (about 1% of their cohesive energies). The smallest cell can hold a layer that isn't stable. Growing a stack layer by layer can miss a lower one. ", "doubts": ["Some of these results are doubtful; see the notes after them."], "layers'_energies_over_the_bulk_metal_eV": {"layer 1": {"r²SCAN+rVV10": 0.5, "PBEsol": 0.41, "rev-vdW-DF2": 0.4, "RPBE": 0.44}, "layer 2": {"r²SCAN+rVV10": 0.41, "PBEsol": 0.37, "rev-vdW-DF2": 0.35, "RPBE": 0.35}, "layer 3": {"r²SCAN+rVV10": 0.46, "PBEsol": 0.43, "rev-vdW-DF2": 0.42, "RPBE": 0.42}}, "agreement_on_the_sign": {"layer 1": "all 4 methods agree", "layer 2": "all 4 methods agree", "layer 3": "all 4 methods agree"}, "first_layer's_change_of_the_surface_energy_J_per_m2": {"r²SCAN+rVV10": 1.22, "PBEsol": 1.0, "rev-vdW-DF2": 0.98, "RPBE": 1.04}, "first_layer's_binding_against_free_atoms_eV": {"r²SCAN+rVV10": 7.85, "PBEsol": 8.73, "rev-vdW-DF2": 8.33, "RPBE": 7.22}, "first_layer_buried_under_the_substrate's_top_layer_over_lying_on_it_eV": {"r²SCAN+rVV10": 0.2, "PBEsol": 0.21, "rev-vdW-DF2": 0.2, "RPBE": 0.17}, "free_atom's_unpaired_electrons": {"r²SCAN+rVV10": 6.0, "PBEsol": 6.0, "rev-vdW-DF2": 6.0, "RPBE": 6.0}, "bulk_metal_cohesive_energy_eV": {"r²SCAN+rVV10": 8.35, "PBEsol": 9.14, "rev-vdW-DF2": 8.73, "RPBE": 7.65}, "in_r²SCAN+rVV10": {"surface_cell_ang": [[2.752, 0.0], [1.376, 2.383]], "bulk_metal": "bcc, with a = 3.162 Å", "principal_strains_of_the_layers_percent": {"against its own bcc (110)": [6.6, -13.0], "against fcc (111) at the same volume per atom": [-2.3, -2.3]}, "clean_slab": {"work_function_eV": 5.07}, "with 1 layer": {"neighbours_beneath_from_the_first_layer_up": ["3 Re at 2.79 Å"], "top_layer's_other_places_over_this_one_eV": {"3 Re at 2.81 Å, and straight above Re at a depth of 4.47 Å": 0.0}, "bader_charges_from_the_first_layer_up_e": [0.12], "Hirshfeld_moments_from_the_first_layer_up_muB": [0.0], "top_layer's_d_band_centre_within_-10_to_8_eV_of_the_Fermi_level_eV": 0.26, "work_function_eV": 5.5, "atoms_ang": ["Re 0.000 0.000 2.000", "Re 2.752 1.589 4.226", "Re 0.000 0.000 6.492", "Re 2.752 1.589 8.669", "Re 0.000 0.000 10.952", "Re 2.752 1.588 13.123", "Re 0.000 0.000 15.418", "Re 2.752 1.588 17.582", "W 5.503 3.177 19.871"]}, "with 2 layers": {"neighbours_beneath_from_the_first_layer_up": ["1 Re at 2.80 Å and 2 Re at 2.81 Å", "1 W at 2.63 Å and 1 W at 2.80 Å"], "top_layer's_other_places_over_this_one_eV": {"3 W at 2.89 Å, and straight above Re at a depth of 6.89 Å": 0.06}, "bader_charges_from_the_first_layer_up_e": [0.21, -0.05], "Hirshfeld_moments_from_the_first_layer_up_muB": [0.0, 0.0], "top_layer's_d_band_centre_within_-10_to_8_eV_of_the_Fermi_level_eV": 0.15, "work_function_eV": 5.36, "atoms_ang": ["Re 0.000 0.000 2.000", "Re 2.752 1.589 4.226", "Re 0.001 0.001 6.491", "Re 2.752 1.591 8.672", "Re 0.000 0.001 10.951", "Re 2.753 1.590 13.128", "Re -0.009 -0.001 15.414", "Re 2.738 1.596 17.580", "W 5.500 3.189 19.895", "W 6.232 4.548 22.234"]}, "with 3 layers": {"neighbours_beneath_from_the_first_layer_up": ["1 Re at 2.78 Å, 1 Re at 2.80 Å and 1 Re at 2.86 Å", "1 W at 2.73 Å and 1 W at 2.80 Å", "1 W at 2.63 Å and 1 W at 2.80 Å"], "bader_charges_from_the_first_layer_up_e": [0.17, 0.02, -0.04], "Hirshfeld_moments_from_the_first_layer_up_muB": [0.0, 0.0, 0.0], "top_layer's_d_band_centre_within_-10_to_8_eV_of_the_Fermi_level_eV": 0.12, "work_function_eV": 5.34, "atoms_ang": ["Re 0.000 0.000 2.000", "Re 2.752 1.589 4.226", "Re 0.000 -0.001 6.492", "Re 2.750 1.589 8.671", "Re -0.002 0.000 10.950", "Re 2.752 1.589 13.127", "Re -0.001 0.001 15.414", "Re 2.738 1.590 17.579", "W 5.571 3.157 19.899", "W 6.219 4.459 22.296", "W 6.961 5.816 24.632"]}, "with the buried layer": {"top_atoms_ang": ["Re 2.749 1.584 13.164", "Re -0.014 -0.012 15.367", "W 2.742 1.580 17.708", "Re 5.831 3.361 19.955"]}}, "notes_on_the_results": {"doubts": ["With the buried layer, a layer moved from r²SCAN+rVV10's structure by 0.4 Å in PBEsol and 0.3 Å in rev-vdW-DF2, so that energy is of another structure, which also affects any that is counted from it."]}, "run_times": ["r²SCAN+rVV10 relaxation of a bulk metal in the DFT code, 2 runs (1 to 2 atoms): 9 to 15 s each on 8 vCPUs (AMD EPYC).", "r²SCAN+rVV10 relaxation of a clean slab (8 atoms): 96 s on 16 vCPUs (AMD EPYC).", "r²SCAN+rVV10 relaxation of whole layers, with the search for lower states, in the DFT code, 11 runs (9 to 11 atoms): 169 to 424 s each on 8 vCPUs (AMD EPYC).", "r²SCAN+rVV10 relaxation of whole layers from a shifted start, with no symmetry, in the DFT code, 4 runs (9 to 11 atoms): 65 to 141 s each on 8 vCPUs (AMD EPYC).", "PBEsol relaxation of a bulk metal in the DFT code, 2 runs (1 to 2 atoms): 8 to 9 s each on 8 vCPUs (AMD EPYC).", "PBEsol relaxation of a clean slab (8 atoms): 9 s on 16 vCPUs (AMD EPYC).", "PBEsol relaxation of whole layers, with the search for lower states, in the DFT code, 4 runs (9 to 11 atoms): 82 to 199 s each on 8 vCPUs (AMD EPYC).", "PBEsol relaxation of whole layers from a shifted start, with no symmetry, in the DFT code, 4 runs (9 to 11 atoms): 56 to 96 s each on 8 vCPUs (AMD EPYC).", "rev-vdW-DF2 relaxation of a bulk metal in the DFT code, 2 runs (1 to 2 atoms): 11 to 12 s each on 8 vCPUs (AMD EPYC).", "rev-vdW-DF2 relaxation of a clean slab (8 atoms): 9 s on 16 vCPUs (AMD EPYC).", "rev-vdW-DF2 relaxation of whole layers, with the search for lower states, in the DFT code, 4 runs (9 to 11 atoms): 91 to 241 s each on 8 vCPUs (AMD EPYC).", "rev-vdW-DF2 relaxation of whole layers from a shifted start, with no symmetry, in the DFT code, 4 runs (9 to 11 atoms): 59 to 106 s each on 8 vCPUs (AMD EPYC, Intel Xeon).", "RPBE relaxation of a bulk metal in the DFT code, 2 runs (1 to 2 atoms): 7 to 8 s each on 8 vCPUs (AMD EPYC).", "RPBE relaxation of a clean slab (8 atoms): 6 s on 16 vCPUs (AMD EPYC).", "RPBE relaxation of whole layers, with the search for lower states, in the DFT code, 4 runs (9 to 11 atoms): 82 to 174 s each on 8 vCPUs (AMD EPYC).", "RPBE relaxation of whole layers from a shifted start, with no symmetry, in the DFT code, 4 runs (9 to 11 atoms): 61 to 113 s each on 8 vCPUs (AMD EPYC).", "r²SCAN+rVV10 single point of a clean slab, with the search for lower states, in the DFT code (8 atoms): 92 s on 16 vCPUs (AMD EPYC).", "r²SCAN+rVV10 states of a free atom in the DFT code (1 atoms): 31 s on 8 vCPUs (AMD EPYC).", "PBEsol single point of a clean slab, with the search for lower states, in the DFT code (8 atoms): 35 s on 16 vCPUs (AMD EPYC).", "PBEsol states of a free atom in the DFT code (1 atoms): 13 s on 8 vCPUs (AMD EPYC).", "rev-vdW-DF2 single point of a clean slab, with the search for lower states, in the DFT code (8 atoms): 41 s on 16 vCPUs (AMD EPYC).", "rev-vdW-DF2 states of a free atom in the DFT code (1 atoms): 30 s on 8 vCPUs (AMD EPYC).", "RPBE single point of a clean slab, with the search for lower states, in the DFT code (8 atoms): 48 s on 16 vCPUs (AMD EPYC).", "RPBE states of a free atom in the DFT code (1 atoms): 13 s on 8 vCPUs (AMD EPYC)."]}